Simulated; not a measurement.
{"film": "amorphous Ga–Zn oxide (Ga:Zn = 1:5)", "defect": "one added O", "series": "Added O atoms in amorphous Ga–Zn oxide (Ga:Zn = 1:5), from site to site", "method": "Plane-wave PAW DFT in our DFT code, at the one k-point (¼, ¼, ¼) and at the film's own fixed lattice. r²SCAN found the structures, with the middle of a smooth cutoff at 330 eV in the searches and then at 540 eV. HSE06, DD-PBE0 and HISS are single points at those structures, at 510 eV. DD-PBE0 has 1/ε∞ = 0.288 of exact exchange, by the film's calculated ε∞, and HISS is a double range-separated hybrid. An even number of electrons was relaxed without spin, and then tested for a lower magnetic state in r²SCAN, but in the hybrids only at a peroxide's saddles with a narrow gap. \"HSE06, relaxed\" is no single point, but has each structure converged again in HSE06. At each charge DFT relaxed starting structures about the site. Where a first round of those gave a form of the wanted sort, with an even number of electrons, a learned potential proposed more. The lowest form of that sort was taken, which needn't be the lowest in the cell. Where hops were searched, it then settled, step by step, into any lower minimum that it reaches with its charge kept, either over less than 0.2 eV or, if that minimum is no hop away, by a way no higher than its lowest hop. The film wasn't annealed about it. At −2 the added O is an oxide ion like the rest, and is taken to be the one that is left over when all O are matched to the perfect film's sites by the least movement. At 0 two O are bonded, as a peroxide. The first starts lay within about 3.5 Å of the chosen O, and were followed wherever they relaxed to. The charge −1, which has one hole within 4.2 Å of the added O, was searched from their forms. A single hole counts as trapped if two atoms have at least 0.45 of its spin in r²SCAN, by Hirshfeld's moments. r²SCAN tends to spread a hole, and to distort the film too little about it. It may find none where a hybrid would, and the hybrids' single points may bind one too weakly. That, or a missed form, would make the correlation energy U too low. So a hole was also relaxed in HSE06 directly, with the metals pushed back from one O near the defect, and the spin set there. It began from r²SCAN's lowest minimum, or from the form with no hole, and r²SCAN's starts may include its result. In \"HSE06, relaxed\", levels and comparisons between sites take the lower of the two forms, unless that hole went over 4.2 Å away. Where it's over 0.1 eV the lower, those comparisons leave out the other methods' values that involve this charge, as a film's means always do. They leave out those values in every method where HSE06's hole didn't stay at the defect, and r²SCAN's lies over 0.2 eV above one that spread or went elsewhere. A hop moves the defect by over 1.5 Å, or changes which anions are bonded to each other. It keeps its charge all the way, and in r²SCAN has a barrier back of at least 0.15 eV. Ways on which the charge leaves for a band weren't aimed at, and don't count. An oxide ion often moves by pushing on the next, so any O within 3 Å of it may make that move. But where the spare's own place moves no more than 1.5 Å, it's called a rearrangement, and isn't ranked among the ion's hops. A peroxide's paths were searched without spin, so a lower one on which its two holes part would be missed. A hop's barrier is r²SCAN's highest saddle over the start, with no zero-point energy or correction for images. Where it has several, those within 0.1 eV of that one were tested too, and some lower ones, as where its prefactor is large. So was every saddle at which a peroxide's bond is over 1.6 Å long, or shared with a third O, as the hybrids raise those. Its rate adds the waiting time over any of them that lengthens the wait by a quarter or more in some method. An untested one may still be the slowest. A rate is along that one way, and counts no time in any minimum but the start. A hop's end may fall further. A single hop may be undone, so these aren't the activation energies of diffusion. Climbing-image nudged elastic bands (NEBs) ran towards the likeliest neighbouring minima. A saddle was sought at each hump, and any that converged was relaxed down both sides, until saddles, or NEBs with no hump, joined the two ends, or a few rounds had run. The lowest hops found are given, with each sort of end in turn. Rates are from harmonic transition-state theory with quantum modes and no thermal expansion, times Skodje and Truhlar's tunnelling factor for a parabolic barrier. A prefactor is one saddle's rate divided by exp(−barrier/kT), so it includes the zero-point energy, which the barrier leaves out. Every method's rate has r²SCAN's prefactor, in which any other mode within 15 cm⁻¹ of zero counts as 15. The modes are the whole cell's, at the lower cutoff. Structures and charges are r²SCAN's. A way that was still unjoined after a few rounds of NEBs was dropped, unless those put it under every joined hop, in which case more were run. In, Ga and Zn count as bonded to O, F or N within 2.65, 2.35 and 2.5 Å, and to Cl within 0.35 more. Two anions are bonded within 2.1 Å, or 2.3 with Cl. A metal's count of O leaves out an added O₂. Its bond to O is broken or made if it passes that length by 0.15 Å on both sides.", "film's_making": "The film is modelled by 7 cubic, periodic and stoichiometric cells of 150 atoms, with no surface and no hydrogen of their own. A learned potential cooled each from a melt, at 30 K/ps from 1,900 to 700 K, at no pressure. Most compositions were cooled more slowly, but those like this one then tend to crystallise. 1 more of this film's cells was dropped for beginning to crystallise. r²SCAN relaxed the cells to zero pressure, though a cube keeps a shear stress of about 1 GPa, and aged them: it put a vacancy (neutral, and +2) or a proton at each O, or a hydride beside each metal atom, relaxed, undid that and relaxed again, and kept any form that was over 0.04 eV lower with no O–O or metal–metal bond. A wider search can still find lower ones. A sputtered or ALD film isn't made so, and its structure may differ.", "known_errors": "At 14 sites of seven such defects in two compositions, r²SCAN's search was repeated with about twice the starts and paths. Two, of F and Cl in an O's place, found lower starts and hadn't ended. Of the others' 14 lowest barriers, eight stayed within 0.05 eV, and six fell, by 3 to 23%, so a lower hop is often missed. Converged again in cells four times as large, in r²SCAN at the lower cutoff, 13 barriers moved by 0.06 eV (root mean square; 4% of their mean), and one of them by about 20%. Another, which moves 26 atoms, didn't converge there. At the same structures, 94 r²SCAN barriers, none of them O₂'s, differed in VASP by 0.05 eV (root mean square; 4% of their mean), and the oxide ion's by 9%. Against the RPA at the same structures, 131 barriers of F, Cl, N₂ and the oxide ion differed by 8% in r²SCAN, 4% in HSE06, 5% in DD-PBE0 and 14% in HISS (root mean squares, over their mean of 1.3 eV). But 31 of a peroxide were on average 5% under the RPA's in r²SCAN, and 28% over it in HSE06, 33% in DD-PBE0 and 55% in HISS. These defects' prefactors weren't tested, and nor was the harmonic approximation.", "lab_check": "We know of no measured barrier or rate that is surely this defect's, so these values are unchecked.", "cell": {"atoms": "Ga12 Zn60 O78", "side_Å": 12.46, "film's_density_g/cm³": 5.27}, "site": "cell 4, site 130, an O that was chosen at random, apart from its cell's others", "charges": [{"charge": "−2", "start": {"it_is": "an oxide ion", "its_anions": [{"atom": "O", "its_metals_(and_how_many_O_each_has)": "Zn at 1.90 Å (4 O), Zn at 1.97 Å (5 O), Zn at 1.99 Å (4 O)", "Bader_charge_e": -1.29}]}, "other_charges'_lowest_forms,_with_electrons_at_the_conduction_edge": {"0": {"away_Å": 5.9, "over_this_start,_with_that_move_but_no_barrier_eV": {"r²SCAN": 2.3, "HSE06": 2.76, "DD-PBE0": 3.65, "HISS": 3.52, "HSE06, relaxed": 2.78}}, "−1": {"away_Å": 0.2, "over_this_start,_with_that_move_but_no_barrier_eV": {"r²SCAN": 1.06, "HSE06": 1.47, "DD-PBE0": 1.91, "HISS": 1.81, "HSE06, relaxed": 1.45}}}, "search": "22 relaxations at neighbouring places, 16 NEBs and 16 saddles, some of which may be the same", "hops": [{"hop": "the spare oxide ion moves on", "the_spare's_place_moves,_whichever_O_takes_it,_by_Å": 1.61, "saddles_on_the_way": 2, "film's_change": {"furthest_move": "O by 1.61 Å", "move_over_0.5_Å": "2 O and 2 Zn", "bonds_broken": "3 Zn–O", "bonds_made": "1 Ga–O and 3 Zn–O"}, "saddle": {"its_unstable_mode_moves_most": "Zn", "moving_O's_metals": "Zn at 1.88 Å (4 O), Zn at 1.99 Å (5 O), Ga at 2.02 Å (5 O)", "atoms_within_3.5_Å_of_the_moving_O_xyz": "O 0.00 0.00 0.00; Zn 1.71 -0.76 0.17; Zn -1.94 -0.44 0.15; Ga -0.24 1.96 0.43; O -1.89 1.55 -0.51; O 0.43 1.73 2.13; Zn -0.58 1.71 -2.14; O 0.53 2.75 -1.04; O 3.06 0.40 -0.74; O -2.37 -1.09 2.02; O 2.52 -0.69 2.05; O 1.92 -2.70 -0.27; O -2.71 -1.68 -1.19", "imaginary_wavenumber_cm⁻¹": 77}, "end": {"it_is": "an oxide ion", "its_anions": [{"atom": "O", "its_metals_(and_how_many_O_each_has)": "Zn at 1.97 Å (4 O), Zn at 2.10 Å (5 O), Zn at 2.11 Å (4 O), Ga at 2.12 Å (5 O)", "Bader_charge_e": -1.29}]}, "end_over_the_start_eV": {"r²SCAN": 0.41, "HSE06": 0.42, "DD-PBE0": 0.44, "HISS": 0.5, "HSE06, relaxed": 0.42}, "barrier_eV": {"r²SCAN": 0.66, "HSE06": 0.69, "DD-PBE0": 0.71, "HISS": 0.78, "HSE06, relaxed": 0.69}, "barrier's_range_across_methods": {"eV": 0.13, "percent_of_their_mean": 18}, "zero-point_change_eV": -0.04, "rates": {"100 °C": {"prefactor_THz": 15.0, "log10_of_the_rate_per_second": {"r²SCAN": 4.3, "HSE06": 3.9, "DD-PBE0": 3.6, "HISS": 2.6, "HSE06, relaxed": 3.9}, "range_in_decades": 1.7}, "250 °C": {"prefactor_THz": 13.0, "log10_of_the_rate_per_second": {"r²SCAN": 6.8, "HSE06": 6.5, "DD-PBE0": 6.3, "HISS": 5.6, "HSE06, relaxed": 6.5}, "range_in_decades": 1.2}, "400 °C": {"prefactor_THz": 12.0, "log10_of_the_rate_per_second": {"r²SCAN": 8.2, "HSE06": 7.9, "DD-PBE0": 7.8, "HISS": 7.2, "HSE06, relaxed": 7.9}, "range_in_decades": 0.9}}}, {"hop": "the spare oxide ion moves on", "the_spare's_place_moves,_whichever_O_takes_it,_by_Å": 5.47, "saddles_on_the_way": 1, "film's_change": {"furthest_move": "O by 2.08 Å", "move_over_0.5_Å": "5 O, 3 Zn and 1 Ga", "bonds_broken": "6 Zn–O", "bonds_made": "6 Zn–O"}, "saddle": {"its_unstable_mode_moves_most": "O", "moving_O's_metals": "Zn at 1.85 Å (4 O), Zn at 1.91 Å (4 O), Zn at 2.06 Å (5 O)", "atoms_within_3.5_Å_of_the_moving_O_xyz": "O 0.00 0.00 0.00; Zn -1.20 -0.82 1.14; Zn 0.91 1.17 -1.20; Zn -0.80 -1.01 -1.60; O -1.78 -2.09 -0.26; O -0.11 0.46 -2.73; Zn -2.36 1.64 0.48; O -0.92 2.59 1.29; O 1.76 2.54 -0.28; Ga 0.92 2.73 1.30; O 0.87 -2.17 -2.22; O -3.10 0.02 1.22", "imaginary_wavenumber_cm⁻¹": 96}, "end": {"it_is": "an oxide ion", "its_anions": [{"atom": "O", "its_metals_(and_how_many_O_each_has)": "Ga at 1.87 Å (4 O), Zn at 1.89 Å (4 O), Zn at 1.99 Å (4 O)", "Bader_charge_e": -1.31}]}, "end_over_the_start_eV": {"r²SCAN": 1.16, "HSE06": 1.23, "DD-PBE0": 1.21, "HISS": 1.16, "HSE06, relaxed": 1.22}, "barrier_eV": {"r²SCAN": 1.51, "HSE06": 1.57, "DD-PBE0": 1.56, "HISS": 1.54, "HSE06, relaxed": 1.57}, "barrier's_range_across_methods": {"eV": 0.06, "percent_of_their_mean": 4}, "zero-point_change_eV": 0.03, "rates": {"100 °C": {"prefactor_THz": 5.6, "log10_of_the_rate_per_second": {"r²SCAN": -7.6, "HSE06": -8.4, "DD-PBE0": -8.4, "HISS": -8.1, "HSE06, relaxed": -8.4}, "range_in_decades": 0.8}, "250 °C": {"prefactor_THz": 7.0, "log10_of_the_rate_per_second": {"r²SCAN": -1.7, "HSE06": -2.2, "DD-PBE0": -2.2, "HISS": -2.0, "HSE06, relaxed": -2.3}, "range_in_decades": 0.6}, "400 °C": {"prefactor_THz": 7.8, "log10_of_the_rate_per_second": {"r²SCAN": 1.6, "HSE06": 1.2, "DD-PBE0": 1.2, "HISS": 1.3, "HSE06, relaxed": 1.2}, "range_in_decades": 0.5}}}], "barriers_of_the_other_hops_that_were_found,_in_r²SCAN_at_the_lower_cutoff_eV": [1.57, 1.66, 1.68]}, {"charge": "0", "start": {"it_is": "a peroxide ion", "bonds": ["O–O at 1.495 Å"], "its_anions": [{"atom": "O", "its_metals_(and_how_many_O_each_has)": "Zn at 2.03 Å (4 O), Zn at 2.04 Å (4 O)", "Bader_charge_e": -0.72}, {"atom": "O", "its_metals_(and_how_many_O_each_has)": "Zn at 1.90 Å (4 O), Zn at 2.16 Å (5 O)", "Bader_charge_e": -0.7}]}, "other_charges'_lowest_forms,_with_electrons_at_the_conduction_edge": {"−1": {"away_Å": 5.9, "over_this_start,_with_that_move_but_no_barrier_eV": {"r²SCAN": -1.24, "HSE06": -1.28, "DD-PBE0": -1.74, "HISS": -1.7, "HSE06, relaxed": -1.33}}, "−2": {"away_Å": 5.9, "over_this_start,_with_that_move_but_no_barrier_eV": {"r²SCAN": -2.3, "HSE06": -2.76, "DD-PBE0": -3.65, "HISS": -3.52, "HSE06, relaxed": -2.78}}}, "search": "36 relaxations at neighbouring places, 12 NEBs and 14 saddles, some of which may be the same", "hops": [{"hop": "the O–O bond passes to another pair of O", "saddles_on_the_way": 2, "film's_change": {"furthest_move": "O by 1.78 Å", "move_over_0.5_Å": "3 O and 3 Zn", "bonds_broken": "3 Zn–O", "bonds_made": "3 Zn–O"}, "saddle": {"its_unstable_mode_moves_most": "O", "bonds": ["O–O at 1.864 Å"], "its_anions": [{"atom": "O", "its_metals_(and_how_many_O_each_has)": "Zn at 1.97 Å (5 O), Zn at 2.11 Å (4 O), Zn at 2.28 Å (4 O)", "Bader_charge_e": -0.7}, {"atom": "O", "its_metals_(and_how_many_O_each_has)": "Ga at 1.92 Å (4 O), Zn at 1.97 Å (4 O), Zn at 2.16 Å (5 O)", "Bader_charge_e": -0.97}], "moving_O's_metals": "Zn at 1.97 Å (5 O), Zn at 2.11 Å (4 O), Zn at 2.28 Å (4 O)", "atoms_within_3.5_Å_of_the_moving_O_xyz": "O 0.00 0.00 0.00; O 0.56 1.78 0.00; Zn -0.41 0.89 1.71; Zn -1.88 0.51 -0.81; O -0.15 -2.09 0.40; Zn 1.87 0.76 -1.06; Zn 1.77 -1.80 0.01; O -2.36 1.15 1.01; O 1.95 -0.96 -1.83; Zn -1.30 -2.41 -1.19; O 2.63 -0.67 1.43; O -1.60 2.12 -1.78; O -2.71 -1.09 -1.32; O -1.58 -0.81 2.72; Ga -0.50 3.19 -0.76; Zn -0.80 -2.53 2.11", "imaginary_wavenumber_cm⁻¹": 274}, "end": {"it_is": "a peroxide ion", "bonds": ["O–O at 1.489 Å"], "its_anions": [{"atom": "O", "its_metals_(and_how_many_O_each_has)": "Zn at 1.92 Å (5 O), Zn at 2.09 Å (4 O), Zn at 2.43 Å (4 O)", "Bader_charge_e": -0.7}, {"atom": "O", "its_metals_(and_how_many_O_each_has)": "Ga at 1.92 Å (4 O), Zn at 1.96 Å (4 O)", "Bader_charge_e": -0.73}]}, "end_over_the_start_eV": {"r²SCAN": 0.35, "HSE06": 0.38, "DD-PBE0": 0.39, "HISS": 0.42, "HSE06, relaxed": 0.38}, "barrier_eV": {"r²SCAN": 0.95, "HSE06": 1.37, "DD-PBE0": 1.47, "HISS": 1.75, "HSE06, relaxed": 1.38}, "barrier's_range_across_methods": {"eV": 0.8, "percent_of_their_mean": 58}, "zero-point_change_eV": -0.03, "rates": {"100 °C": {"prefactor_THz": 3.9, "log10_of_the_rate_per_second": {"r²SCAN": -0.2, "HSE06": -6.0, "DD-PBE0": -7.3, "HISS": -11.0, "HSE06, relaxed": -6.0}, "range_in_decades": 10.8}, "250 °C": {"prefactor_THz": 3.2, "log10_of_the_rate_per_second": {"r²SCAN": 3.4, "HSE06": -0.7, "DD-PBE0": -1.7, "HISS": -4.3, "HSE06, relaxed": -0.8}, "range_in_decades": 7.7}, "400 °C": {"prefactor_THz": 2.9, "log10_of_the_rate_per_second": {"r²SCAN": 5.4, "HSE06": 2.2, "DD-PBE0": 1.4, "HISS": -0.6, "HSE06, relaxed": 2.1}, "range_in_decades": 6.0}}}], "barriers_of_the_other_hops_that_were_found,_in_r²SCAN_at_the_lower_cutoff_eV": [1.01, 1.24, 1.35, 1.45, 1.8], "notes": ["In r²SCAN, HSE06, DD-PBE0, HISS and relaxed HSE06, another charge's lowest form lies under the top of every hop that was found, so it may sooner change its charge in a film that has free electrons. Doing so in place may take more."]}], "note_on_the_runs": "A run of rough relaxations has up to four, with the time of all and the steps of the longest.", "run_times": ["rough r²SCAN relaxations of a search, in our DFT code, 15 runs (151 atoms): 265 to 859 s each on 4 vCPUs (AMD EPYC, Intel Xeon).", "rough r²SCAN bands, with their saddles and descents, in our DFT code, 28 runs (151 atoms): 261 to 2,543 s each on 4 vCPUs (AMD EPYC, AMD EPYC 9755, Intel Xeon).", "r²SCAN saddle search and single point, in our DFT code, 3 runs (151 atoms): 168 to 274 s each on 8 vCPUs (AMD EPYC, Intel Xeon).", "single points in HSE06, DD-PBE0, HISS, with the search for lower states, in our DFT code, 6 runs (151 atoms): 34 to 39 s each on one H100.", "HSE06 saddle search and single point, in our DFT code, 3 runs (151 atoms): 22 to 30 s each on one H100.", "r²SCAN relaxation and single point, in our DFT code, 3 runs (151 atoms): 119 to 132 s each on 8 vCPUs (AMD EPYC).", "HSE06 relaxation and single point, in our DFT code, 3 runs (151 atoms): 22 to 25 s each on one H100.", "the whole cell's rough r²SCAN force constants, by finite differences, in our DFT code, 5 runs (151 atoms): 141 to 163 s each on one H100."]}